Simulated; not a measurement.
{"formula": "La2Cu3Sn", "space_group": "Fmmm", "property": "plasma frequency and Fermi velocity", "method": {"name": "r²SCAN", "program": "The DFT code and BoltzTraP2 26.3.1", "known_error": "In our tests on 28 metals, its plasma frequencies missed the measured ones by 13% in the median and were mostly too high, most of all in the magnets Fe and FeSn, at 1.7 and 2.6 times the measured."}, "notes": ["BoltzTraP2 interpolated the bands from 2293 irreducible k-points. The sums over the Fermi surface are at 300 K, without spin–orbit coupling. The plasma frequency is Drude's, unscreened. All electrons are taken to have one mean free path λ, which isn't calculated. Correlations that make electrons heavier are left out."], "structure": {"cell": {"a": 8.144, "b": 8.986, "c": 15.278}, "sites": [["La", "8f", 0.25, 0.25, 0.25], ["La", "8g", 0.2298, 0, 0], ["Cu", "8i", 0, 0, 0.1629], ["Cu", "16m", 0, 0.2575, 0.4186], ["Sn", "8i", 0, 0, 0.3369]], "relaxed_in": "r²SCAN", "starting_structure": "a guess, made by putting other elements into a known structure and scaling its cell"}, "values": {"plasma_frequency_eV": 2.73, "rms_fermi_velocity_1e5_m_per_s": 3.1, "resistivity_times_mean_free_path_1e-16_ohm_m2": 23.4, "lowest_plasma_frequency_eV": 2.32, "highest_plasma_frequency_eV": 3.16, "resistivity_times_mean_free_path_along_best_axis_1e-16_ohm_m2": 20.1, "resistivity_times_mean_free_path_along_worst_axis_1e-16_ohm_m2": 27.0}, "ground_state": {"method": "r²SCAN", "program": "dft", "energy_above_hull_meV_per_atom": 88, "magnetic_order": "none"}, "notes_on_the_results": {"notes": ["The plasma frequency is 3.16 eV along b, 2.64 along c and 2.32 along a, with a root mean square of 2.73. On their own k-mesh, these sums have 0.69 states per eV and atom at the Fermi level.", "The resistivity times λ is 20.1 × 10⁻¹⁶ Ω m² along b, 24.0 along a and 27.0 along c, with a harmonic mean of 23.4."]}, "run_times": {"this_property": ["r²SCAN single point with band energies, 11 runs (12 atoms, 189 k-points): from 17 s (bands at 56 k-points) to 2.5 min (bands at 765 k-points) on 16 vCPUs, summing to 11 min.", "BoltzTraP2, band interpolation and Boltzmann transport, 5 runs (12 atoms, 6 bands): from 2 s (129 irreducible k-points) to 25 s (2,293 irreducible k-points) on 4 vCPUs (AMD EPYC), summing to 39 s.", "Together these used 3.1 vCPU-hours."]}}